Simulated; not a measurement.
{"formula": "BaCuCmTe3", "space_group": "Cmcm", "property": "magnetic ground state among collinear orders", "method": {"name": "r²SCAN+rVV10", "program": "dft", "known_error": "On compounds of Ce, Yb and the actinides in our tests, it told rightly whether a magnet has a net moment or is an antiferromagnet in 29 of 41, and gave moments to 30 of 43 that have no magnetic order."}, "notes": ["The moments are spins alone, and a site's is that within a sphere whose radius is about 0.4 of its atom's shortest bond.", "The values with spin–orbit coupling rest on a further run, with no atom moved and the spins started along c. All the others leave it out.", "Nearly all the compounds of Cm from which the hull is built are copies of like elements' compounds, so a missing competing phase is likelier than usual.", "Without spin–orbit coupling, a narrow gap in r²SCAN+rVV10 of a compound of Sb, Te, Hg or Tl can be too wide as well as too narrow.", "With spin–orbit coupling a gap in r²SCAN+rVV10 is usually too narrow, so it needn't be nearer the real one than the gap without."], "caution": "Some of these results are doubtful; see the notes after them.", "values": {"magnetic_order": "antiferromagnetic", "kind_of_order_is_decided_in_this_method": true, "net_moment_μB_per_formula_unit": 0.0, "site_moments_μB": {"Cm": [6.8, -6.8]}, "with_spin_orbit": {"sizes_of_spin_moments_μB": {"Cm": 6.64}}, "without_it_on_the_same_k_points": {"sizes_of_spin_moments_μB": {"Cm": 6.8}}, "list_of_orders": [{"order": "spins opposed in all of the Cm–Cm pairs at 4.45 Å, all at 5.76 Å and half at 7.73 Å", "energy_meV_per_magnetic_atom": -2.0}, {"order": "the ground state's order (spins opposed in none of the Cm–Cm pairs at 4.45 Å, all at 5.76 Å and none at 7.73 Å)", "energy_meV_per_magnetic_atom": -1.9}, {"order": "spins opposed in none of the Cm–Cm pairs at 4.45 Å, all at 5.76 Å and all at 7.73 Å", "energy_meV_per_magnetic_atom": -1.7}, {"order": "spins opposed in all of the Cm–Cm pairs at 4.45 Å, half at 5.76 Å and half at 7.73 Å", "energy_meV_per_magnetic_atom": -1.5}, {"order": "parallel spins", "energy_meV_per_magnetic_atom": 0}]}, "structure": {"cell": {"a": 4.446, "b": 14.802, "c": 11.515}, "sites": [["Ba", "4c", 0, 0.2516, 0.25], ["Cu", "4c", 0, 0.5335, 0.25], ["Cm", "4a", 0, 0, 0], ["Te", "4c", 0, 0.9305, 0.25], ["Te", "8f", 0, 0.361, 0.5649]], "relaxed_in": "r²SCAN+rVV10", "starting_structure": "a guess, made by putting other elements into another crystal's structure, with its cell estimated from like compounds, by learned potentials and a fit to DFT's volumes"}, "ground_state": {"method": "r²SCAN+rVV10", "program": "dft", "energy_above_hull_meV_per_atom": 0}, "notes_on_the_results": {"notes": ["By their coarse meshes of k-points, the list's energies can be several meV off.", "Spins are parallel out to 4.45 Å, and opposed in all of the Cm–Cm pairs at 5.76 Å and in all at 7.27 Å. The spins form alternating (001) layers, 5.8 Å apart. The pairs that Te bridges at over 140° are Cm–Te–Cm at 5.76 Å (141°), all opposed.", "This is the lowest state found from nine collinear starts. The list's distances and energies, per Cm, are from rougher runs with fewer k-points, on the structure relaxed from parallel spins. With the full k-points, and relaxed only where that promised a gain, this state lies 1.7 meV per Cm below parallel spins. Relaxing this order promised next to no gain, so its structure is the one to which the parallel start relaxed. The order that is lowest in the list has no final run to set against this one, so the pattern of the opposed spins is in doubt. The list leaves out further states, from −0.9 up."]}}